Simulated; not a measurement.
{"formula": "RaPbZrTiO6", "space_group": "P4mm", "property": "Bader charges", "method": {"name": "r²SCAN, with Bader's analysis of the density", "program": "our DFT code", "known_error": "In our tests on over 100 crystals, our DFT code's and VASP's mean charges of an element differed by 0.01 e in the median, and by about 0.3 e at most, in perchlorates, where our DFT code's match a calculation with all the electrons."}, "notes": ["Sites are numbered by element in the order of the structure's list, and are given only where an element's atoms differ by 0.05 e or more.", "A Bader charge is not an oxidation state: in a salt it's usually smaller, and in an alloy it also counts how the atoms share the space.", "Our own script averages the atoms' charges, and gives any maximum of the density on a bond between two like atoms of a non-metal or metalloid to those atoms.", "The values leave out spin–orbit coupling.", "The remaining notes are on the crystal's structure and ground state.", "Nearly all the compounds of Ra from which the hull is built are copies of like elements' compounds, so a missing competing phase is likelier than usual.", "The gap in r²SCAN is typically 20 to 30% too narrow, by our tests."], "values": {"mean_charges_e": {"Ra": 1.63, "Pb": 1.38, "Zr": 2.6, "Ti": 2.31, "O": -1.32}, "charges_of_unlike_sites_e": {"O1": -1.24, "O2": -1.33, "O3": -1.29, "O4": -1.38}, "mean_basin_volumes_Å3": {"Ra": 24.1, "Pb": 20.9, "Zr": 10.7, "Ti": 7.0, "O": 13.4}}, "structure": {"cell": {"a": 4.028, "c": 8.842}, "sites": [["Ra", "1a", 0, 0, 0], ["Pb", "1a", 0, 0, 0.4572], ["Zr", "1b", 0.5, 0.5, 0.7254], ["Ti", "1b", 0.5, 0.5, 0.2575], ["O", "1b", 0.5, 0.5, 0.0564], ["O", "1b", 0.5, 0.5, 0.5022], ["O", "2c", 0.5, 0, 0.2805], ["O", "2c", 0.5, 0, 0.7787]], "relaxed_in": "r²SCAN", "starting_structure": "a guess, made by putting other elements into another crystal's structure, with its cell estimated from like compounds, by learned potentials and a fit to DFT's volumes"}, "ground_state": {"method": "r²SCAN", "program": "our DFT code", "energy_above_hull_meV_per_atom": 39, "magnetic_order": "none"}, "run_times": {"this_property": ["Our DFT code, r²SCAN single point with Bader charges (10 atoms, 294 k-points): 61 s on 4 vCPUs (Intel Xeon)."]}}